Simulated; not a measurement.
{"formula": "Cr3MoSe8", "space_group": "Pm", "property": "phonon spectrum", "method": {"name": "harmonic phonons by finite displacements in r²SCAN+rVV10", "program": "The DFT code for the forces and phonopy 4.13 for the interpolation, with our own scripts for the force constants and sums", "known_error": "In our tests on crystals that r²SCAN makes magnetic metals, the highest optical frequency at Γ, without any longitudinal shift, was typically 4% from the measured one and at worst 19% (12 crystals), but it gave a stable ferromagnet (hcp Co) a large imaginary mode in two programs."}, "notes": ["The force constants are from frozen waves at 8 distinct wavevectors, on a superlattice that is at least 6 Å across. The softest waves were calculated again with more k-points.", "Its magnetic state has less symmetry than its space group, as has any distortion that comes with it, which can split modes, and where it makes two kinds of one named point, the softer is listed.", "The electrons are smeared by 0.15 eV, which weakens any anomaly that comes from the Fermi surface.", "The sums over the modes are given whether or not the crystal survives to each temperature, and leave out anharmonicity, thermal expansion, the electrons' part and the spins' part.", "The k-points can move a metal's low modes far: in our tests a denser mesh raised one by half in one metal, and made a large imaginary one real in another.", "An instability that the Fermi surface causes between the calculated wavevectors could be missed, as could a weak one to a uniform strain.", "The Debye temperature is that of a Debye spectrum with the same mean frequency, and can lie far from the usual one, which rests on the sound waves.", "The dispersion's lines are in the reciprocal axes of the conventional cell, and run from Γ up to the wave that doubles the primitive cell. A point with * is interpolated, which is least sure for the lowest branches, and can make a real mode imaginary. On a superlattice under 10 Å across, a low mode with * can be off by half or more, as one was in our test of HfVGe. The moments make some equivalent directions unlike. Each line is only one of those, and its indices don't say which.", "Wavevectors q are in the reciprocal axes of the conventional cell.", "The remaining notes are on the crystal's structure and ground state.", "r²SCAN+rVV10 can give a metal moments that are too large, or that the real one lacks, and can choose the wrong order."], "caution": "Some of these results are doubtful; see the notes after them.", "values": {"has_imaginary_modes": false, "highest_frequency_cm-1": 349, "optical_frequencies_at_gamma_cm-1": [24, 24, 44, 108, 112, 120, 126, 135, 136, 139, 147, 150, 151, 151, 173, 176, 181, 195, 199, 200, 239, 268, 273, 282, 286, 286, 289, 291, 291, 297, 312, 335, 349], "frequencies_at_zone_boundary_cm-1": {"q = (0, 0, 1/2)": [16, 16, 17, 17, 29, 31, 109, 110, 122, 125, 135, 136, 138, 146, 150, 151, 151, 173, 176, 181, 196, 199, 200, 239, 268, 273, 282, 286, 286, 288, 291, 291, 297, 312, 335, 349], "q = (1/2, 0, 1/2)": [59, 64, 66, 73, 76, 77, 77, 84, 118, 119, 119, 132, 145, 145, 155, 164, 165, 168, 171, 188, 189, 189, 200, 229, 268, 285, 285, 287, 293, 294, 298, 301, 313, 316, 316, 331], "q = (1/2, 0, 0)": [61, 64, 65, 72, 75, 76, 78, 85, 117, 119, 120, 132, 144, 145, 155, 164, 165, 169, 171, 188, 189, 190, 200, 229, 268, 285, 285, 287, 293, 294, 298, 301, 313, 316, 316, 331], "q = (1/2, 1/2, 1/2)": [104, 108, 110, 114, 124, 126, 129, 136, 136, 144, 144, 147, 147, 147, 160, 167, 174, 175, 181, 182, 189, 197, 200, 222, 278, 278, 279, 280, 281, 283, 284, 287, 291, 301, 301, 306], "q = (0, 1/2, 0)": [105, 111, 113, 115, 118, 125, 128, 129, 132, 133, 140, 146, 158, 160, 168, 172, 173, 175, 177, 181, 187, 195, 205, 209, 266, 273, 276, 282, 282, 283, 287, 288, 291, 293, 298, 304], "q = (1/2, 1/2, 0)": [105, 109, 109, 113, 126, 126, 128, 135, 136, 143, 143, 147, 147, 148, 160, 167, 175, 175, 182, 182, 189, 197, 200, 222, 278, 278, 279, 280, 281, 283, 284, 287, 291, 301, 301, 306], "q = (0, 1/2, 1/2)": [105, 112, 114, 115, 116, 126, 127, 127, 132, 133, 140, 145, 158, 160, 169, 172, 173, 174, 177, 181, 187, 195, 205, 209, 266, 273, 276, 282, 282, 283, 287, 288, 291, 293, 298, 304]}, "dispersion_cm-1": {"(ζ, 0, 0)": {"ζ = 0": [0, 0, 0, 24, 24, 44, 108, 112, 120, 126, 135, 136, 139, 147, 150, 151, 151, 173, 176, 181, 195, 199, 200, 239, 268, 273, 282, 286, 286, 289, 291, 291, 297, 312, 335, 349], "ζ = 1/4*": [28, 40, 42, 47, 69, 71, 99, 102, 104, 107, 139, 140, 145, 149, 151, 153, 157, 172, 176, 181, 190, 197, 201, 235, 268, 277, 285, 286, 289, 296, 296, 297, 298, 306, 330, 343], "ζ = 1/2": [61, 64, 65, 72, 75, 76, 78, 85, 117, 119, 120, 132, 144, 145, 155, 164, 165, 169, 171, 188, 189, 190, 200, 229, 268, 285, 285, 287, 293, 294, 298, 301, 313, 316, 316, 331]}, "(0, ζ, 0)": {"ζ = 0": [0, 0, 0, 24, 24, 44, 108, 112, 120, 126, 135, 136, 139, 147, 150, 151, 151, 173, 176, 181, 195, 199, 200, 239, 268, 273, 282, 286, 286, 289, 291, 291, 297, 312, 335, 349], "ζ = 1/4*": [63, 66, 67, 71, 94, 100, 125, 128, 132, 132, 135, 140, 152, 153, 157, 164, 169, 171, 173, 184, 186, 192, 199, 220, 271, 276, 278, 279, 280, 287, 289, 290, 297, 306, 318, 330], "ζ = 1/2": [105, 111, 113, 115, 118, 125, 128, 129, 132, 133, 140, 146, 158, 160, 168, 172, 173, 175, 177, 181, 187, 195, 205, 209, 266, 273, 276, 282, 282, 283, 287, 288, 291, 293, 298, 304]}, "(0, 0, ζ)": {"ζ = 0": [0, 0, 0, 24, 24, 44, 108, 112, 120, 126, 135, 136, 139, 147, 150, 151, 151, 173, 176, 181, 195, 199, 200, 239, 268, 273, 282, 286, 286, 289, 291, 291, 297, 312, 335, 349], "ζ = 1/4*": [9, 9, 16, 22, 22, 40, 108, 111, 121, 126, 135, 136, 139, 146, 150, 151, 151, 173, 176, 181, 195, 199, 200, 239, 268, 273, 282, 286, 286, 289, 291, 291, 297, 312, 335, 349], "ζ = 1/2": [16, 16, 17, 17, 29, 31, 109, 110, 122, 125, 135, 136, 138, 146, 150, 151, 151, 173, 176, 181, 196, 199, 200, 239, 268, 273, 282, 286, 286, 288, 291, 291, 297, 312, 335, 349]}}, "density_of_states": {"bin_width_cm-1": 20, "percent_of_modes": [0, 1, 2, 3, 5, 9, 11, 11, 11, 9, 3, 2, 0, 7, 18, 5, 2, 0]}, "mean_frequency_cm-1": 192, "mean_frequency_by_element_cm-1": {"Cr": 251, "Mo": 216, "Se": 166}, "debye_temperature_of_the_mean_frequency_K": 368, "widest_gap_cm-1": 27, "branch_groups": [{"branches": 24, "range_cm-1": [0, 239], "kinetic_energy_percent": {"Se": 86}}, {"branches": 12, "range_cm-1": [266, 349], "kinetic_energy_percent": {"Cr": 58, "Se": 27, "Mo": 15}}], "zero_point_energy_meV_per_atom": 35.6, "vibrational_free_energy_meV_per_atom": {"50 K": 35, "100 K": 32, "200 K": 16, "298 K": -11, "600 K": -136, "1000 K": -360}, "vibrational_entropy_J_per_K_mol_atoms": {"50 K": 2.6, "100 K": 9.4, "200 K": 21.8, "298 K": 30.6, "600 K": 47.3, "1000 K": 59.9}, "isochoric_heat_capacity_J_per_K_mol_atoms": {"50 K": 5.7, "100 K": 14.1, "200 K": 21.0, "298 K": 23.0, "600 K": 24.4, "1000 K": 24.8}, "isochoric_specific_heat_at_298_K_J_per_g_K": 0.312, "mean_on_site_force_constant_N_per_m": {"Cr": 214, "Mo": 309, "Se": 148}, "rms_displacement_along_one_axis_at_298_K_Å": {"Cr": 0.083, "Mo": 0.077, "Se": 0.086}, "rms_displacement_along_one_axis_at_0_K_Å": {"Cr": 0.041, "Mo": 0.034, "Se": 0.04}, "rms_displacement_by_axis_at_298_K_Å": {"Cr": {"a": 0.079, "b": 0.081, "c": 0.087}, "Mo": {"a": 0.072, "b": 0.073, "c": 0.084}, "Se": {"a": 0.086, "b": 0.085, "c": 0.087}}}, "structure": {"cell": {"a": 5.705, "b": 3.318, "c": 12.985, "beta": 98.38}, "sites": [["Cr", "1a", 0, 0, 0], ["Cr", "1a", 0.5044, 0, 0.5003], ["Cr", "1b", 0.5001, 0.5, 0.0004], ["Mo", "1b", 0.9982, 0.5, 0.5002], ["Se", "1a", 0.1307, 0, 0.3745], ["Se", "1a", 0.2142, 0, 0.6262], ["Se", "1a", 0.6256, 0, 0.8785], ["Se", "1a", 0.7067, 0, 0.1226], ["Se", "1b", 0.1255, 0.5, 0.878], ["Se", "1b", 0.2059, 0.5, 0.122], ["Se", "1b", 0.6175, 0.5, 0.3761], ["Se", "1b", 0.7, 0.5, 0.6246]], "relaxed_in": "r²SCAN+rVV10", "starting_structure": "a guess, made by putting other elements into another crystal's structure, and relaxing or resizing it with learned potentials"}, "ground_state": {"method": "r²SCAN+rVV10", "program": "dft", "energy_above_hull_meV_per_atom": 129, "magnetic_order": "antiferromagnetic"}, "notes_on_the_results": {"notes": ["The zone's boundary is listed only where a wave doubles the cell. The softest mode there has 68% of its kinetic energy on Se, 20% on Mo and 12% on Cr, and moves the atoms mostly along b.", "The displacements are rough, since they rest on long waves that slide layers, chains or molecules past one another.", "It's calculated as a metal, without LO–TO splitting, so if the real crystal has a gap, the top of each band of modes may be too low.", "The forces are those of its calculated antiferromagnetic order at 0 K.", "The remaining notes are on the crystal's structure and ground state.", "The crystal's relaxation moved far from the starting structure.", "Another structure of this formula, one built by analogy in space group P-6m2, lies 5 meV per atom below the crystal.", "The ground state's bands, in r²SCAN+rVV10, touch or overlap only slightly, and that functional can close a real gap."]}, "run_times": {"this_property": ["r²SCAN+rVV10 single point, 362 runs (spin-polarised): from 65 s (24 atoms, 160 k-points) to 15 min (48 atoms, 140 k-points) on 16 vCPUs, summing to 20 h.", "phonopy, phonon spectrum and thermal properties from given force constants (12 atoms): 3 s on 4 vCPUs (AMD EPYC).", "phonopy, phonon density of states from given force constants (12 atoms): 2 s on 4 vCPUs (AMD EPYC).", "phonopy, phonon dispersion from given force constants (12 atoms): 1 s on 4 vCPUs (Intel Xeon).", "Together these used 327 vCPU-hours."]}}